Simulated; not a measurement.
{"series": "The 180° wall on (31-40), an IDB* with a kink every 3½ cells, whose step moves those kinks, in bulk MgTe that is strained across its polar axis", "what_changes": "the biaxial strain", "about": "These values are gathered from the members' own records, and the series may have further members that aren't given here. A pair of members is compared in the methods that have both. The methods disagree on it if two put it in opposite orders, each by more than any stated margin, and it's otherwise too close to tell if one is within that margin. Signs are counted likewise. A percentage is null where the mean size is within the margin. Agreement between methods doesn't show that they're right.", "quantities": [{"quantity": "the wall's energy, in mJ/m²", "methods_and_checks": ["Plane-wave PAW DFT at 0 K in the DFT code. r²SCAN+rVV10, r²SCAN and PBEsol each have their own structures, and the LDA and HSE06 are single points on the first's, scaled to their own lattices. No directly measured wall energy was found to check these against."], "members": [{"member": "−3%", "r²SCAN+rVV10": 105.1, "r²SCAN": 94.7, "PBEsol": 92.3, "LDA": 102.7, "HSE06": 91.0}, {"member": "0%", "r²SCAN+rVV10": 81.8, "r²SCAN": 73.5, "PBEsol": 72.0, "LDA": 80.5, "HSE06": 70.9}, {"member": "+3%", "r²SCAN+rVV10": 60.4, "r²SCAN": 54.5, "PBEsol": 52.7, "LDA": 59.4, "HSE06": 52.6}], "agreement": {"margin": 2.0, "all methods": {"on_each_member's_sign": {"agree": 3, "disagree": 0}, "on_each_pair's_order": {"agree": 3, "disagree": 0}}, "r²SCAN against r²SCAN+rVV10": {"on_each_member's_sign": {"agree": 3, "disagree": 0}, "on_each_pair's_order": {"agree": 3, "disagree": 0}, "mean_difference": -8.2, "mean_absolute_difference_as_percent_of_the_mean_size": 9.9, "mean_absolute_difference_in_changes_between_members_as_percent_of_their_mean_size": 10.1}, "PBEsol against r²SCAN+rVV10": {"on_each_member's_sign": {"agree": 3, "disagree": 0}, "on_each_pair's_order": {"agree": 3, "disagree": 0}, "mean_difference": -10.1, "mean_absolute_difference_as_percent_of_the_mean_size": 12.3, "mean_absolute_difference_in_changes_between_members_as_percent_of_their_mean_size": 11.4}, "LDA against r²SCAN+rVV10": {"on_each_member's_sign": {"agree": 3, "disagree": 0}, "on_each_pair's_order": {"agree": 3, "disagree": 0}, "mean_difference": -1.57, "mean_absolute_difference_as_percent_of_the_mean_size": 1.9, "mean_absolute_difference_in_changes_between_members_as_percent_of_their_mean_size": 3.1}, "HSE06 against r²SCAN+rVV10": {"on_each_member's_sign": {"agree": 3, "disagree": 0}, "on_each_pair's_order": {"agree": 3, "disagree": 0}, "mean_difference": -10.9, "mean_absolute_difference_as_percent_of_the_mean_size": 13.3, "mean_absolute_difference_in_changes_between_members_as_percent_of_their_mean_size": 14.1}}}, {"quantity": "the barrier to one step of the whole wall, in mJ/m²", "methods_and_checks": ["Plane-wave PAW DFT at 0 K in the DFT code. r²SCAN+rVV10, r²SCAN and PBEsol each have their own structures, and the LDA and HSE06 are single points on the first's, scaled to their own lattices. These barriers are for a periodic cell, and none has been checked against a measurement. In AlN eight defects' effects on one changed by 100% of their mean size, on average, in a cell of twice the area."], "members": [{"member": "−3%", "r²SCAN+rVV10": 51.9, "r²SCAN": 51.5, "PBEsol": 48.2, "LDA": 51.1, "HSE06": 49.9}, {"member": "0%", "r²SCAN+rVV10": 41.0, "r²SCAN": 41.7, "PBEsol": 37.7, "LDA": 39.9, "HSE06": 39.8}, {"member": "+3%", "r²SCAN+rVV10": 31.7, "r²SCAN": 32.6, "PBEsol": 28.1, "LDA": 29.8, "HSE06": 31.0}], "agreement": {"margin": 2.0, "all methods": {"on_each_member's_sign": {"agree": 3, "disagree": 0}, "on_each_pair's_order": {"agree": 3, "disagree": 0}}, "r²SCAN against r²SCAN+rVV10": {"on_each_member's_sign": {"agree": 3, "disagree": 0}, "on_each_pair's_order": {"agree": 3, "disagree": 0}, "mean_difference": 0.4, "mean_absolute_difference_as_percent_of_the_mean_size": 1.6, "mean_absolute_difference_in_changes_between_members_as_percent_of_their_mean_size": 6.4}, "PBEsol against r²SCAN+rVV10": {"on_each_member's_sign": {"agree": 3, "disagree": 0}, "on_each_pair's_order": {"agree": 3, "disagree": 0}, "mean_difference": -3.53, "mean_absolute_difference_as_percent_of_the_mean_size": 8.5, "mean_absolute_difference_in_changes_between_members_as_percent_of_their_mean_size": 2.0}, "LDA against r²SCAN+rVV10": {"on_each_member's_sign": {"agree": 3, "disagree": 0}, "on_each_pair's_order": {"agree": 3, "disagree": 0}, "mean_difference": -1.27, "mean_absolute_difference_as_percent_of_the_mean_size": 3.0, "mean_absolute_difference_in_changes_between_members_as_percent_of_their_mean_size": 5.4}, "HSE06 against r²SCAN+rVV10": {"on_each_member's_sign": {"agree": 3, "disagree": 0}, "on_each_pair's_order": {"agree": 3, "disagree": 0}, "mean_difference": -1.3, "mean_absolute_difference_as_percent_of_the_mean_size": 3.1, "mean_absolute_difference_in_changes_between_members_as_percent_of_their_mean_size": 6.4}}}]}